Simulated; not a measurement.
{"formula": "K2Be3Se4", "space_group": "P2/c", "property": "orbital make-up of the electronic states", "method": {"name": "r²SCAN, with Löwdin's projections of the states", "program": "our DFT code", "known_error": "In our tests on 61 crystals, our DFT code and VASP agreed within 0.05 eV on a centre and 1 point on a share nine times in ten, but another choice of orbitals often changes a share by 10 to 60% of itself, and typically moves a centre by 0.1 eV, or by 0.3 for an early metal's d and 0.7 for a metal's p."}, "notes": ["Our DFT code projects the states on free atoms' orbitals, made orthogonal by Löwdin's method, and our own script averages over energy, so counts and shares are approximate.", "A shell's centre is the mean energy of the middle 80% of its filled states, over all its element's atoms, and its marks are the means around their 10% and 90% points. Its count includes its share of the bonds, so a formally empty shell has one too.", "Energies are from the valence-band top, and states are counted down to −17 eV. A shell may have gaps between its marks, so its centre is a mean and needn't be a level. Weight in a distant band can pull a mark far out, and the centre too.", "The shares of the highest filled and the lowest empty state are means over any states that are degenerate with them. Those within 0.3 eV can differ, since a flatter band nearby can outweigh that state.", "These states are calculated without spin–orbit coupling, which would split Se 4p.", "The remaining notes are on the crystal's structure and ground state.", "The gap in r²SCAN is typically 20 to 30% too narrow, by our tests."], "caution": "Some of these results are doubtful; see the notes after them.", "structure": {"cell": {"a": 7.208, "b": 5.452, "c": 10.754, "beta": 111.86}, "sites": [["K", "2a", 0, 0, 0], ["K", "2e", 0, 0.4841, 0.25], ["Be", "2f", 0.5, 0.7495, 0.25], ["Be", "4g", 0.5001, 0.2498, 0.0134], ["Se", "4g", 0.3117, 0.0217, 0.8336], ["Se", "4g", 0.312, 0.4796, 0.5726]], "relaxed_in": "r²SCAN", "starting_structure": "a guess, made by putting other elements into another crystal's structure, and relaxing or resizing it with learned potentials"}, "values": {"filled_shells": {"K 3p": {"electrons_per_atom": 6.0, "centre_eV": -13.59, "lower_mark_eV": -13.8, "upper_mark_eV": -13.3}, "Se 4p": {"electrons_per_atom": 4.7, "centre_eV": -1.96, "lower_mark_eV": -4.2, "upper_mark_eV": -0.4}}, "shares_within_0.3_eV_of_the_valence_band_top_percent": {"Se 4p": 94, "the rest": 6}, "shares_within_0.3_eV_of_the_conduction_band_bottom_percent": {"Se 4p": 6, "the rest": 94}, "shares_of_the_highest_filled_state_percent": {"Se 4p": 96, "the rest": 4}, "shares_of_the_lowest_empty_state_percent": {"Se 4p": 5, "the rest": 95}}, "ground_state": {"method": "r²SCAN", "program": "our DFT code", "energy_above_hull_meV_per_atom": 0, "magnetic_order": "none"}, "notes_on_the_results": {"notes": ["The highest energy at which K 3p holds most of the states is −13.44 eV, and the next band begins 0.15 eV above that.", "The rest of the states lies in shells that aren't named, such as most elements' outer s, or in no orbital, as between the atoms. At the conduction-band bottom it is so large that the named shells are a poor description. Most metals' empty p shells aren't projected on, so their neighbours' counts and shares take in part of that weight."]}, "run_times": {"this_property": ["Our DFT code, r²SCAN single point with density of states (18 atoms, 60 k-points, 480-point k-mesh for the density of states): 51 s on 16 vCPUs (Intel Xeon)."]}}